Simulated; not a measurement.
{"series": "Core-level shifts of the host's atoms around a guest on a site of Al next to Sr on a site of La in rhombohedral LaAlO₃", "what_changes": "the guest and the charge, and with them at times the shape or the kind of site", "about": "These values are gathered from the members' own records, and the series may have further members that aren't given here. A pair of members is compared in the methods that have both. The methods disagree on it if two put it in opposite orders, each by more than any stated margin, and it's otherwise too close to tell if one is within that margin. Signs are counted likewise. A percentage is null where the mean size is within the margin. Agreement between methods doesn't show that they're right.", "quantities": [{"quantity": "the O 1s shift of any O that is bonded to H, or else of the defect's own O, or else of the one whose bonds it changes most, or if our count of bonds finds none, of the one within 5.5 Å that has the largest initial-state shift, against its own site in the perfect crystal (or, if it's on none, the mean of the sites), in eV", "methods_and_checks": ["Each is a ΔSCF shift in VASP, with a whole core hole, on r²SCAN's structure in a cell of 160 sites, and is positive for a higher binding energy. A small v is a vacancy. This method missed its lab check: r²SCAN's shifts of hosts' atoms were a mean 56% off those measured for the same bonds at surfaces, at interfaces and in films, mostly too large at charged defects and too small at neutral ones, and its shifts of guests were 89% off. That of Si–H in silicon had the wrong sign, and no metal's line was checked."], "members": [{"member": "Hf_Al–Sr_La(0)", "note": "The O is on or near a site of its own, 2.0 Å from the nearest part of the defect, and has 1 Al at 1.85 Å, 1 Hf at 2.01 Å, 3 La at 2.53 to 2.99 Å and 1 Sr at 2.79 Å. Another O's initial-state shift in r²SCAN is the other way, -0.19 eV against this one's +0.33.", "r²SCAN": 0.28, "HSE06": 0.29, "PBEsol": 0.24}, {"member": "Mg_Al–Sr_La(0)", "note": "The O is on or near a site of its own, 2.2 Å from the nearest part of the defect, and has 1 O at 1.54 Å, 1 Al at 1.89 Å, 1 Mg at 2.19 Å, 3 La at 2.57 to 3.06 Å and 1 Sr at 2.85 Å. A list of an atom's neighbours stops at twelve or fourteen, and may skip mere contacts, so more atoms can lie within its range of lengths. With the hole the lowest empty level lies only 0.04 eV in r²SCAN above the highest filled one, at this k-point, and the far atoms feel only part of the charge that they do of a hole in the perfect crystal (57% in r²SCAN). So some charge may have fallen towards that hole, or another final state may lie close by, and this shift is less sure.", "r²SCAN": 2.59, "HSE06": 3.08}, {"member": "Si_Al–Sr_La(0)", "note": "The O is on or near a site of its own, 1.8 Å from the nearest part of the defect, and has 1 Si at 1.81 Å, 1 Al at 2.00 Å, 3 La at 2.53 to 2.69 Å and 1 Sr at 2.86 Å. Another O's initial-state shift in r²SCAN is the other way, -0.21 eV against this one's +0.34.", "r²SCAN": 0.36, "HSE06": 0.35, "PBEsol": 0.34}], "agreement": {"margin": 0.1, "all methods": {"on_each_member's_sign": {"agree": 3, "disagree": 0}, "on_each_pair's_order": {"agree": 2, "disagree": 0, "too_close_to_tell": 1}}, "HSE06 against r²SCAN": {"on_each_member's_sign": {"agree": 3, "disagree": 0}, "on_each_pair's_order": {"agree": 2, "disagree": 0, "too_close_to_tell": 1}, "mean_difference": 0.163, "mean_absolute_difference_as_percent_of_the_mean_size": 15.8, "mean_absolute_difference_in_changes_between_members_as_percent_of_their_mean_size": 21.6}, "PBEsol against r²SCAN": {"on_each_member's_sign": {"agree": 2, "disagree": 0}, "on_each_pair's_order": {"agree": 0, "disagree": 0, "too_close_to_tell": 1}, "mean_difference": -0.03, "mean_absolute_difference_as_percent_of_the_mean_size": 9.4, "mean_absolute_difference_in_changes_between_members_as_percent_of_their_mean_size": null}}}]}